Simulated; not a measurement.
{"property": "local vibrational modes of a defect", "host": "silicon", "formula": "Si", "defect": "Se on a site of Si paired with an interstitial F", "symbol": "Se_Si–F_i", "charge": "0", "space_group_of_the_host": "Fd-3m", "series": ["Local modes of an interstitial F paired with another defect, in silicon", "Local modes of Se_Si–F_i in silicon, by charge", "Local modes of Se_Si–F_i(0) across hosts"], "method": "Every value is calculated by DFT, and not measured, in the plane-wave PAW program VASP 6.6.1, and is in the meta-GGA r²SCAN unless it's under another method's name. The cell has 216 sites, on the lattice of r²SCAN in our DFT code, with one mean-value k-point, a cutoff of 500 eV and the PAW files F_GW_new, Se_GW and Si. Each run began with a rough one in PBEsol. The form and spin that it starts from were the lowest at this charge in HSE06, in a search of many sites, shapes and spins in our DFT code, on an earlier build, in which this charge is stable for some Fermi levels. That leaves out states whose carrier spreads into the host's bands. Such a search misses a lower form in about 4% of cases. r²SCAN relaxed that start, and moved the light atom (F#1) by ±0.02 Å along three axes. The other force constants began as the perfect supercell's in r²SCAN, with guessed springs for new bonds. Those that a local mode needs were then calculated, by further moves along it, until at least 95% of it lay along calculated moves. That analysis is by our own code. To compare methods, r²SCAN, the screened hybrid HSE06 and the GGAs PBEsol and RPBE were each set to relax the defect in a cell of 64 sites with one k-point, and to move it there along the highest of those modes, up to three (only the highest of a degenerate set), allowing for a small change in their shape. All keep that one lattice. Each method's own would change its values. There is no dispersion term, spin–orbit coupling, temperature or zero-point expansion of the lattice.", "lab_check": "For modes of heavier atoms, r²SCAN passed a check against 45 measured lines in semiconductors, with none in an oxide. It found no mode for one. Its harmonic values of the rest were 2.0% off on average and 9% at worst, and its changes between defects in one host were 8% off, with the right sign in 269 of the 270 that were over 3%. HSE06 was about 2% off, and PBEsol and RPBE 3 to 4% too low. Over both H and heavier atoms, 45 isotope shifts were 4.6% off. Most of the measured lines were read in abstracts, reviews and tables, and no mode in a gap of the host's bands was among them.", "known_error": "In four defects in silicon, a 2×2×2 k-mesh changed the local modes in this cell by at most 1.3%. But it changed the two of H beside Pt by 6% and 25%, and H beside Ag didn't converge on it, so a defect with a deep level and a soft bond can be much further off. Harder PAW files at 950 eV changed 115 defects' modes by 0.5% on average and 7% at most. Moving every atom changed three defects' by at most 0.2%. A mode near a band's edge can count as local in one cell and not in another, and one can be missed if it's weakly localised, above all in a gap, or if it lies mostly on a displaced neighbour. Under 1,000 cm⁻¹ HSE06's values, which come from its forces, are now and then rough. ", "definitions": "A local mode here lies outside the perfect crystal's phonon bands (over 1% above their top, or in a gap and 2.5% clear of them), and has at least 30% of its kinetic energy on the light atoms and their neighbours. The defect's other atoms may have modes of their own, which are given apart, and only where they were calculated and lie over 2% above the bands. The point group is that of the atoms within about 3 Å of the defect, to 0.05 Å. Modes that it makes degenerate are given as one, at their mean, since the cell's shape and its k-points can split them, and can lower the point group too. Wavenumbers are harmonic unless they're called anharmonic, and are for each element's commonest isotope. Whether a mode shows in infrared absorption or Raman scattering isn't calculated. A light atom's force constants and own wavenumbers are with every other atom held, along its three principal axes, and aren't lines of a spectrum. Its quartiles are those of the wavenumbers among which its kinetic energy along that axis is shared once all atoms move. Inside the host's bands these are rough, since they rest mostly on the perfect crystal's force constants, and are no sharp lines. A small v is a vacancy.", "notes": ["In the search this charge was stable over less than 0.15 eV of Fermi levels in HSE06, so it may not occur in equilibrium.", "In r²SCAN an empty level lies only 0.19 eV above a filled one of the same spin, which can soften its modes too much."], "structure_in_r²SCAN": {"shape": "One Se lies between the sites, with 6 Si at 2.40 to 3.08 Å and 1 F at 2.51 Å. One F lies between the sites, with 1 Si at 1.62 Å. A 4-fold site of Si is empty, 1.24 Å from the Se and 1.30 Å from the F. Those two atoms are 2.51 Å apart.", "point_group": "C1, but within 0.15 Å of Cs", "atoms_Å": {"F#1": "0.000 0.000 0.000", "Si#2": "0.808 -1.199 -0.730", "Se#3": "-1.568 1.035 1.667"}, "largest_force_left_eV/Å": 0.007}, "electrons_in_r²SCAN": {"net_spin_μB": 1, "least_gap_within_one_spin_at_the_k_point_eV": 0.19, "energies_of_other_net_spins_above_it_unrelaxed_with_64_sites_and_one_k_point_eV": {"3 μB": 1.44}}, "top_of_the_host's_phonon_bands_in_r²SCAN": "519 cm⁻¹, from the force constants of a perfect cell of 216 sites.", "local_modes": [{"r²SCAN_wavenumber_cm⁻¹": 819, "degeneracy": 1, "lies": "58% above the host's phonon bands", "motion": "It mainly stretches Si#2–F#1.", "shares_of_its_kinetic_energy": {"F#1": 0.63, "Si#2": 0.37}, "moves_for_a_longest_of_1": {"F#1": "-0.53 0.70 0.49", "Si#2": "0.31 -0.48 -0.28"}, "changes_of_bonds_with_those_moves": {"F#1–Si#2": 1.63}, "direction_of_F#1's_move": "9° from a ⟨111⟩ direction", "isotopes_in_r²SCAN": [{"change": "³⁰Si in place of ²⁸Si at Si#2", "wavenumber_cm⁻¹": 809, "shift_cm⁻¹": -10.1}], "by_method_with_64_sites_and_one_k_point_cm⁻¹": {"r²SCAN": 816, "HSE06": 828, "PBEsol": 773, "RPBE": 770}, "methods'_range_as_%_of_their_mean": 7.3}], "light_atoms_in_r²SCAN": [{"atom": "F#1", "neighbours_Å": {"Si#2": 1.62}, "principal_axes": [{"axis": "-0.53 0.68 0.50", "force_constant_eV/Å²": 31.3, "own_wavenumber_cm⁻¹": 669, "quartiles_cm⁻¹": [290, 820, 820]}, {"axis": "-0.41 -0.73 0.55", "force_constant_eV/Å²": 1.49, "own_wavenumber_cm⁻¹": 146, "quartiles_cm⁻¹": [50, 50, 180]}, {"axis": "0.74 0.09 0.67", "force_constant_eV/Å²": 0.6, "own_wavenumber_cm⁻¹": 93, "quartiles_cm⁻¹": [0, 0, 50]}]}], "bonds_by_method_with_64_sites_and_one_k_point_Å": {"F#1–Si#2": {"r²SCAN": 1.622, "HSE06": 1.617, "PBEsol": 1.639, "RPBE": 1.644}}, "host_crystal": {"primitive_cell_Å": ["0.0000 2.7221 -2.7221", "-2.7221 -2.7221 0.0000", "0.0000 2.7221 2.7221"], "supercell_matrices": {"216 sites": [[-3, -6, -3], [-3, 0, 3], [-3, 0, -3]], "64 sites": [[-2, -4, -2], [-2, 0, 2], [-2, 0, -2]]}}, "run_times": ["r²SCAN relaxation, force constants and local modes, in VASP, in the main cell (217 atoms): 5,850 s on 32 vCPUs (AMD EPYC).", "r²SCAN relaxation and displacements, in VASP, in the small cell (65 atoms): 748 s on 16 vCPUs (AMD EPYC).", "HSE06 relaxation and displacements, in VASP, in the small cell (65 atoms): 739 s on 32 vCPUs (Intel Xeon).", "PBEsol relaxation and displacements, in VASP, in the small cell (65 atoms): 282 s on 16 vCPUs (AMD EPYC).", "RPBE relaxation and displacements, in VASP, in the small cell (65 atoms): 224 s on 16 vCPUs (AMD EPYC).", "r²SCAN single point at another spin, in VASP, in the small cell (65 atoms): 74 s on 16 vCPUs (AMD EPYC)."]}